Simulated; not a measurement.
{"formula": "Pd6Pt2Al", "space_group": "P4_2/mnm", "property": "Bader charges", "method": {"name": "r²SCAN, with Bader's analysis of the density", "program": "our DFT code", "known_error": "In our tests on over 100 crystals, our DFT code's and VASP's mean charges of an element differed by 0.01 e in the median, and by about 0.3 e at most, in perchlorates, where our DFT code's match a calculation with all the electrons."}, "notes": ["Sites are numbered by element in the order of the structure's list, and are given only where an element's atoms differ by 0.05 e or more.", "A Bader charge is not an oxidation state: in a salt it's usually smaller, and in an alloy it also counts how the atoms share the space.", "Our own script averages the atoms' charges, and gives any maximum of the density on a bond between two like atoms of a non-metal or metalloid to those atoms.", "Electrons between the atoms, as in an electride, count as an atom's unless the density has a maximum there.", "The values leave out spin–orbit coupling."], "values": {"mean_charges_e": {"Pd": -0.12, "Pt": -0.65, "Al": 2.05}, "charges_of_unlike_sites_e": {"Pd1": -0.16, "Pd2": -0.11}, "mean_basin_volumes_Å3": {"Pd": 15.1, "Pt": 18.3, "Al": 5.7}}, "structure": {"cell": {"a": 8.279, "c": 3.883}, "sites": [["Pd", "4f", 0.3329, 0.3329, 0], ["Pd", "8i", 0.0014, 0.6704, 0], ["Pt", "4g", 0.3403, 0.6597, 0], ["Al", "2a", 0, 0, 0]], "relaxed_in": "r²SCAN", "starting_structure": "a guess, made by putting other elements into another crystal's structure, and relaxing or resizing it with learned potentials"}, "ground_state": {"method": "r²SCAN", "program": "our DFT code", "energy_above_hull_meV_per_atom": 6, "magnetic_order": "none"}, "run_times": {"this_property": ["Our DFT code, r²SCAN single point with Bader charges (18 atoms, 350 k-points): 91 s on 4 vCPUs (Intel Xeon)."]}}